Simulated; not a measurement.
{"formula": "Nb15Ru", "space_group": "Pm-3m", "property": "plasma frequency and Fermi velocity", "method": {"name": "r²SCAN", "program": "The DFT code and BoltzTraP2 26.3.1", "known_error": "In our tests on 28 metals, its plasma frequencies missed the measured ones by 13% in the median and were mostly too high, most of all in the magnets Fe and FeSn, at 1.7 and 2.6 times the measured."}, "notes": ["BoltzTraP2 interpolated the bands from 204 irreducible k-points. The sums over the Fermi surface are at 300 K, without spin–orbit coupling. The plasma frequency is Drude's, unscreened. All electrons are taken to have one mean free path λ, which isn't calculated. Correlations that make electrons heavier are left out."], "structure": {"cell": {"a": 6.563}, "sites": [["Nb", "1a", 0, 0, 0], ["Nb", "3c", 0, 0.5, 0.5], ["Nb", "3d", 0.5, 0, 0], ["Nb", "8g", 0.2534, 0.2534, 0.2534], ["Ru", "1b", 0.5, 0.5, 0.5]], "relaxed_in": "r²SCAN", "starting_structure": "a guess, made by putting other elements into another crystal's structure, and relaxing or resizing it with learned potentials"}, "values": {"plasma_frequency_eV": 6.78, "rms_fermi_velocity_1e5_m_per_s": 5.11, "resistivity_times_mean_free_path_1e-16_ohm_m2": 6.17}, "ground_state": {"method": "r²SCAN", "program": "dft", "energy_above_hull_meV_per_atom": 3, "magnetic_order": "none"}, "notes_on_the_results": {"notes": ["On their own k-mesh, these sums have 1.19 states per eV and atom at the Fermi level."]}, "run_times": {"this_property": ["r²SCAN single point with band energies (16 atoms, 256 k-points, bands at 19 k-points): 19 s on 4 vCPUs (AMD EPYC).", "r²SCAN single point with band energies, 6 runs (16 atoms, 256 k-points): from 8 s (bands at 40 k-points) to 43 s (bands at 320 k-points) on 16 vCPUs (AMD EPYC), summing to 2.5 min.", "BoltzTraP2, band interpolation and Boltzmann transport, 4 runs (16 atoms, 17 bands): from 8 s (19 irreducible k-points) to 9 s (40 irreducible k-points) on 4 vCPUs (AMD EPYC), summing to 33 s.", "Together these used 44 vCPU-minutes."]}}